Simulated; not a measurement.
{"series": "Ordered monolayers: R–NH₂ → RNH₂*; bare WC(0001), ending in W; 5.47 molecules per nm²", "what_changes": "the tail", "about": "These values are gathered from the members' own records, and the series may have further members that aren't given here. A pair of members is compared in the methods that have both. The methods disagree on it if two put it in opposite orders, each by more than any stated margin, and it's otherwise too close to tell if one is within that margin. Signs are counted likewise. A percentage is null where the mean size is within the margin. Agreement between methods doesn't show that they're right.", "quantities": [{"quantity": "the energy of the equation, per molecule, in eV", "methods_and_checks": ["Plane-wave PAW DFT in VASP 6.6.1, at 0 K with no vibrations. rev-vdW-DF2 relaxed the structures, and r²SCAN+rVV10, optB88-vdW and BEEF-vdW are single points on those. These calculations missed our marks against measured monolayers, as their changes of work function are off by 69 to 87%, mostly too negative, and their energies are unchecked. A second, harder search of 55 random layers found a packing over 0.1 eV lower for 3 of them, by up to 0.3 eV (16%). It moved their changes of work function, which depend strongly on the packing, by about 0.14 eV (12%) on average, and by up to 1.6 eV."], "members": [{"member": "R = butyl", "rev-vdW-DF2": -1.29, "r²SCAN+rVV10": -1.32, "optB88-vdW": -1.41, "BEEF-vdW": -0.89}, {"member": "R = octyl", "rev-vdW-DF2": -1.6, "r²SCAN+rVV10": -1.64, "optB88-vdW": -1.86, "BEEF-vdW": -1.01}, {"member": "R = dodecyl", "rev-vdW-DF2": -1.93, "r²SCAN+rVV10": -2.01, "optB88-vdW": -2.34, "BEEF-vdW": -1.2}, {"member": "R = octadecyl", "rev-vdW-DF2": -2.5, "r²SCAN+rVV10": -2.53, "optB88-vdW": -3.1, "BEEF-vdW": -1.86}], "agreement": {"margin": 0.1, "all methods": {"on_each_member's_sign": {"agree": 4, "disagree": 0}, "on_each_pair's_order": {"agree": 6, "disagree": 0}}, "r²SCAN+rVV10 against rev-vdW-DF2": {"on_each_member's_sign": {"agree": 4, "disagree": 0}, "on_each_pair's_order": {"agree": 6, "disagree": 0}, "mean_difference": -0.045, "mean_absolute_difference_as_percent_of_the_mean_size": 2.5, "mean_absolute_difference_in_changes_between_members_as_percent_of_their_mean_size": 4.0}, "optB88-vdW against rev-vdW-DF2": {"on_each_member's_sign": {"agree": 4, "disagree": 0}, "on_each_pair's_order": {"agree": 6, "disagree": 0}, "mean_difference": -0.347, "mean_absolute_difference_as_percent_of_the_mean_size": 19.0, "mean_absolute_difference_in_changes_between_members_as_percent_of_their_mean_size": 40.2}, "BEEF-vdW against rev-vdW-DF2": {"on_each_member's_sign": {"agree": 4, "disagree": 0}, "on_each_pair's_order": {"agree": 6, "disagree": 0}, "mean_difference": 0.59, "mean_absolute_difference_as_percent_of_the_mean_size": 32.2, "mean_absolute_difference_in_changes_between_members_as_percent_of_their_mean_size": 26.3}}}, {"quantity": "the change of work function, in eV", "methods_and_checks": ["Plane-wave PAW DFT in VASP 6.6.1, at 0 K with no vibrations. rev-vdW-DF2 relaxed the structures, and r²SCAN+rVV10, optB88-vdW and BEEF-vdW are single points on those. These calculations missed our marks against measured monolayers, as their changes of work function are off by 69 to 87%, mostly too negative, and their energies are unchecked. A second, harder search of 55 random layers found a packing over 0.1 eV lower for 3 of them, by up to 0.3 eV (16%). It moved their changes of work function, which depend strongly on the packing, by about 0.14 eV (12%) on average, and by up to 1.6 eV."], "members": [{"member": "R = butyl", "rev-vdW-DF2": -3.07, "r²SCAN+rVV10": -3.23, "optB88-vdW": -3.07, "BEEF-vdW": -3.02}, {"member": "R = octyl", "rev-vdW-DF2": -3.06, "r²SCAN+rVV10": -3.23, "optB88-vdW": -3.06, "BEEF-vdW": -3.02}, {"member": "R = dodecyl", "rev-vdW-DF2": -3.05, "r²SCAN+rVV10": -3.22, "optB88-vdW": -3.05, "BEEF-vdW": -3.01}, {"member": "R = octadecyl", "rev-vdW-DF2": -3.06, "r²SCAN+rVV10": -3.22, "optB88-vdW": -3.06, "BEEF-vdW": -3.01}], "agreement": {"margin": 0.3, "all methods": {"on_each_member's_sign": {"agree": 4, "disagree": 0}, "on_each_pair's_order": {"agree": 0, "disagree": 0, "too_close_to_tell": 6}}, "r²SCAN+rVV10 against rev-vdW-DF2": {"on_each_member's_sign": {"agree": 4, "disagree": 0}, "on_each_pair's_order": {"agree": 0, "disagree": 0, "too_close_to_tell": 6}, "mean_difference": -0.165, "mean_absolute_difference_as_percent_of_the_mean_size": 5.4, "mean_absolute_difference_in_changes_between_members_as_percent_of_their_mean_size": null}, "optB88-vdW against rev-vdW-DF2": {"on_each_member's_sign": {"agree": 4, "disagree": 0}, "on_each_pair's_order": {"agree": 0, "disagree": 0, "too_close_to_tell": 6}, "mean_difference": 0.0, "mean_absolute_difference_as_percent_of_the_mean_size": 0.0, "mean_absolute_difference_in_changes_between_members_as_percent_of_their_mean_size": null}, "BEEF-vdW against rev-vdW-DF2": {"on_each_member's_sign": {"agree": 4, "disagree": 0}, "on_each_pair's_order": {"agree": 0, "disagree": 0, "too_close_to_tell": 6}, "mean_difference": 0.045, "mean_absolute_difference_as_percent_of_the_mean_size": 1.5, "mean_absolute_difference_in_changes_between_members_as_percent_of_their_mean_size": null}}}]}